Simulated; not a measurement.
{"formula": "Y10Mg3Ru", "space_group": "P6_3/mmc", "property": "orbital make-up of the electronic states", "method": {"name": "r²SCAN, with Löwdin's projections of the states", "program": "our DFT code", "known_error": "In our tests on 61 crystals, our DFT code and VASP agreed within 0.05 eV on a centre and 1 point on a share nine times in ten, but another choice of orbitals often changes a share by 10 to 60% of itself, and typically moves a centre by 0.1 eV, or by 0.3 for an early metal's d and 0.7 for a metal's p."}, "notes": ["Our DFT code projects the states on free atoms' orbitals, made orthogonal by Löwdin's method, and our own script averages over energy, so counts and shares are approximate.", "A shell's centre is the mean energy of the middle 80% of its filled states, over all its element's atoms, and its marks are the means around their 10% and 90% points. Its count includes its share of the bonds, so a formally empty shell has one too.", "Energies are from the Fermi level, and states are counted down to −12 eV, or −17 for Y 4d. A shell may have gaps between its marks, so its centre is a mean and needn't be a level. Weight in a distant band can pull a mark far out, and the centre too.", "Densities of states are of both spins, and are converged to about 5%, except beside narrow peaks and in dips. Those at the Fermi level are averaged over about 0.1 eV, so beside a steep edge they take in its tail.", "The rest of the states lies in shells that aren't named, such as most elements' outer s, or in no orbital, as between the atoms. Most metals' empty p shells aren't projected on, so their neighbours' counts and shares take in part of that weight.", "The d shell of Y is wide enough to take in part of the neighbours' states, so its weight in the filled states and at the Fermi level can be too high."], "caution": "The crystal's structure or ground state is in some doubt; see the notes after the results.", "structure": {"cell": {"a": 9.752, "c": 10.009}, "sites": [["Y", "2a", 0, 0, 0], ["Y", "6h", 0.5416, 0.0832, 0.25], ["Y", "12k", 0.2116, 0.4232, 0.0607], ["Mg", "6h", 0.8882, 0.7764, 0.25], ["Ru", "2c", "1/3", "2/3", 0.25]], "relaxed_in": "r²SCAN", "starting_structure": "a guess, made by putting other elements into another crystal's structure, and relaxing or resizing it with learned potentials"}, "values": {"filled_shells": {"Y 4d": {"electrons_per_atom": 2.1, "centre_eV": -1.09, "lower_mark_eV": -2.6, "upper_mark_eV": -0.2}, "Ru 4d": {"electrons_per_atom": 7.6, "centre_eV": -2.17, "lower_mark_eV": -2.6, "upper_mark_eV": -1.3}}, "states_at_the_fermi_level_per_eV_per_atom": 0.91, "mean_states_per_eV_per_atom_in_ranges_from_the_fermi_level": {"−1.5 to 0 eV": 0.93, "−0.3 to 0 eV": 1.09, "0 to 0.3 eV": 0.89, "0 to 1.5 eV": 1.14}, "shares_at_the_fermi_level_percent": {"Y 4d": 77, "Ru 4d": 2, "the rest": 21}, "states_at_the_fermi_level_per_eV_per_atom_of_its_element": {"Y 4d": 0.98, "Ru 4d": 0.23}}, "ground_state": {"method": "r²SCAN", "program": "our DFT code", "energy_above_hull_meV_per_atom": 18, "magnetic_order": "antiferromagnetic"}, "notes_on_the_results": {"notes": ["Within 1.5 eV of the Fermi level the density of states, per eV and atom and averaged over about 0.1 eV, is highest (1.83) at the upper end of that range. Within 1.5 eV of the Fermi level it is lowest (0.59) at −1.35 eV.", "The remaining notes are on the crystal's structure and ground state.", "DFT often gives a metal weak moments that the real one lacks, so this one's may not be real."]}, "run_times": {"this_property": ["Our DFT code, r²SCAN single point with density of states, 2 runs (56 atoms, 48 k-points, 196-point k-mesh for the density of states, spin-polarised): 45 to 68 min each on 16 vCPUs (Intel Xeon)."]}}